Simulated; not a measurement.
{"formula": "La10ZnSi5", "space_group": "Fmm2", "property": "a calculation that gave no result", "of": {"calculation": "the spins' linear response", "settings": {"transition": "Curie", "functional": "r2SCAN"}}, "method": {"name": "the spins' linear response, for the crystal as relaxed in r²SCAN", "program": "dft"}, "notes": ["The remaining notes are on the crystal's structure and ground state.", "r²SCAN can give a metal moments that are too large, or that the real one lacks, and can choose the wrong order."], "caution": "The crystal's structure or ground state is in some doubt; see the notes after the results.", "structure": {"cell": {"a": 11.326, "b": 14.063, "c": 11.444}, "sites": [["La", "8c", 0, 0.1497, 0], ["La", "8c", 0, 0.1503, 0.3459], ["La", "8d", 0.2547, 0, 0.9249], ["La", "16e", 0.1809, 0.1477, 0.6786], ["Zn", "4a", 0, 0, 0.5668], ["Si", "4a", 0, 0, 0.7935], ["Si", "8b", 0.25, 0.25, 0.4263], ["Si", "8d", 0.1111, 0, 0.1728]], "relaxed_in": "r²SCAN", "starting_structure": "a guess, made by putting other elements into another crystal's structure, and relaxing or resizing it with learned potentials"}, "ground_state": {"method": "r²SCAN", "program": "dft", "energy_above_hull_meV_per_atom": 9, "magnetic_order": "ferromagnetic", "kind_of_order_is_decided_in_this_method": false}, "notes_on_the_results": {"notes": ["The calculation in r²SCAN gave no ordering temperature. The response couldn't be completed, as happens where a moment dies on the finer mesh or the state is unstable, so there are no values.", "The remaining notes are on the crystal's structure and ground state.", "The magnetic order is undecided, since the lowest states are too close to rank with confidence."]}, "run_times": {"this_calculation": ["r²SCAN single point (16 atoms, 32 k-points, spin-polarised, light settings): 61 s on 4 vCPUs (AMD EPYC).", "r²SCAN single point with exchange couplings, stopped by an error (16 atoms, 6×6×6 k-mesh, spin-polarised): 11 min on 16 vCPUs (AMD EPYC).", "Together these used 2.9 vCPU-hours."]}}